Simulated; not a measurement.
{"property": "nucleation of a metal on a surface: a small cluster, flat against heaped", "metal": "Zn", "atoms": 6, "substrate": "TiN(111), with a full layer of NH in the places of the next N", "series": ["Zn clusters on TiN(111), with a full layer of NH in the places of the next N, by the number of atoms", "Clusters of 6 atoms on TiN(111), with a full layer of NH in the places of the next N, by the metal", "Clusters of 6 Zn atoms, by the substrate"], "slab": "The slab was cut from the bulk crystal, with 7 atomic layers, of which 4 are Ti. The lowest 3 are held at the bulk's places. A held layer of O covers its back. Its cell has 120 atoms. The full, ordered layer is an idealised ending.", "method": "Plane-wave PAW DFT, with a dipole correction, a 3×3 k-mesh and 0.15 eV of Gaussian smearing, from which the energies are extrapolated to none. r²SCAN+rVV10 (cutoff 570 eV) chose the structures. RPBE (510 eV) and PBEsol (510 eV) relaxed those again wherever they give a value, with no wider search. All are on r²SCAN+rVV10's lattice. In the DFT code each final energy had a search for lower electronic states with collinear spins, which doesn't try every magnetic order. There is no spin–orbit, zero-point or thermal term, and no vibrations were calculated. The free atom is in each method's lowest state, which needn't be the real atom's.", "search": "The learned potentials PET-MAD-S v1.6.0 and PET-OMat-S v1.0.0 (with D3) and a third one relaxed 490 random, grown and altered starts, and any that split or came within 4.3 Å of its periodic image was dropped. r²SCAN+rVV10 at 450 eV on a 2×2 k-mesh shifted off Γ began to relax 24 of their low structures, and went on with 9, of which 4 had the full settings. A potential also chose some of the relaxations' steps, but every structure here ends on DFT's own forces (at most 0.06 eV/Å, or 0.08 in the other relaxed methods).", "definitions": "A cluster is heaped if an atom sits on top of others, or stands over 1.2 Å above one and clearly further from the slab, so an upright one counts. Any other is called flat, and can be tilted, puckered or even three-dimensional. Either may be a saddle. One under which a bond of the slab has parted counts apart, as reacted. Reactions, alloying and defects weren't searched for. But for their difference, the energies are of the lower of flat and heaped, and a positive binding is a gain.", "known_errors": "This method missed our own marks against measurements. In r²SCAN+rVV10, dimers' binding on metals had a median error of 47% (0.09 eV; always guessing the measured median gives 34%), too strong in 6 of 14, with the right sign in 10 of 11 changes over 0.1 eV. Lone atoms' binding, nearly all on metals, had a median error of 26% (0.53 eV; always guessing the measured median gives 15%), too strong in 21 of 26, with the right sign in 48 of 62 changes over 0.1 eV. Whether the flat cluster of six is the lower gave the observed wetting in 50 of 59 pairs, and wrongly said 'wets' in 9 and 'does not wet' in 0, while guessing that metals alone are wetted gets 50. No nitride, silica or passivated face was among these. A search of twice the effort from another seed, on 25 random pairs of this sort, ended over 0.1 eV lower for 8 of 129 structures and as much higher for 1 (by at most 1.2 eV, or 11% of that one's binding against free atoms). It found 6 forms that the first hadn't, and missed 3. With a denser mesh (and a metal one layer thicker) or a wider sheet, the binding per atom of 12 clusters of four against free atoms moved by at most 0.09 eV (2%). Heaped less flat moved by at most 0.11 eV (10% of its mean size), but for one case whose new search missed the lowest heap, by 2.0 eV.", "doubts": ["Some of these results are doubtful; see the notes after them."], "energies_eV": {"heaped less flat, for the whole cluster (positive if flat is lower)": {"r²SCAN+rVV10": -0.57, "RPBE": -0.22, "PBEsol": -0.7}, "binding per atom, against lone adatoms": {"r²SCAN+rVV10": 0.42, "RPBE": 0.11, "PBEsol": 0.45}, "binding of the last atom, against a lone adatom": {"r²SCAN+rVV10": 0.37, "RPBE": 0.23, "PBEsol": 0.35}, "energy per atom over the bulk metal": {"r²SCAN+rVV10": 1.05, "RPBE": 0.63, "PBEsol": 1.0}, "binding per atom, against free atoms": {"r²SCAN+rVV10": 0.63, "RPBE": 0.11, "PBEsol": 0.58}, "binding against two clusters, of 4 and 2 atoms": {"r²SCAN+rVV10": 0.89, "PBEsol": 0.88}, "binding against two clusters, of 3 and 3 atoms": {"r²SCAN+rVV10": 1.37, "RPBE": 0.43, "PBEsol": 1.43}}, "agreement_on_the_sign": {"heaped less flat, for the whole cluster (positive if flat is lower)": "all 3 methods agree", "binding per atom, against lone adatoms": "all 3 methods agree"}, "structures_in_r²SCAN+rVV10": {"surface_cell_ang": [[10.35, 0.0], [-5.17, 8.96]], "flat": {"shape": "planar", "raised_atoms": 0, "distances_between_neighbours_ang": [2.55, 2.55, 2.55, 2.57, 2.57, 2.58, 2.86, 2.86, 2.93], "each_atom's_nearest_in_the_slab_ang": ["H 2.40", "H 2.38", "H 2.54, H 2.66", "H 2.39", "H 2.59, H 2.61, H 2.97", "H 2.57, H 2.66, H 2.93"], "heights_over_the_clean_slab's_highest_atom_but_H_ang": [3.15, 3.15, 3.06, 3.16, 3.06, 3.07], "largest_move_of_a_slab_atom_but_H_ang": 0.02, "bader_charge_e": 0.02, "atoms'_Hirshfeld_moments_muB": [0.0, 0.0, 0.0, 0.0, 0.0, 0.0], "moment_of_the_cell_muB": 0.0, "work_function_eV": 3.55, "binding_within_the_cluster_lifted_off_and_frozen_eV": 1.72, "binding_of_that_frozen_cluster_to_the_slab_eV": 1.5, "distance_to_its_periodic_image_ang": 5.3, "atoms_from_its_middle_ang": ["Zn 1.28 -1.01 0.04", "Zn 0.25 1.66 0.04", "Zn 2.74 1.10 -0.05", "Zn -1.56 -0.63 0.05", "Zn -0.39 -2.93 -0.05", "Zn -2.31 1.80 -0.04"], "nearest_slab_atoms_ang": ["H -0.79 1.52 -2.10", "H -0.85 -1.41 -2.09", "H 1.75 -0.02 -2.10", "H -0.84 -4.50 -2.09", "H 4.38 1.54 -2.09", "H -3.45 3.05 -2.09", "H -3.42 0.02 -2.09", "H 1.76 -2.94 -2.09", "H 1.75 3.02 -2.09", "N -0.83 1.52 -3.12", "N -0.83 -1.45 -3.12", "N 1.75 0.04 -3.12"]}, "heaped": {"shape": "three-dimensional", "raised_atoms": 5, "distances_between_neighbours_ang": [2.56, 2.57, 2.58, 2.58, 2.59, 2.59, 2.62, 2.69, 2.74, 2.79], "each_atom's_nearest_in_the_slab_ang": ["H 2.91, H 3.22", "H 3.31", "H 3.01, H 3.18, H 3.44", "H 2.60, H 2.85", "N 2.17, N 2.18, N 2.19, H 2.30, H 2.30, H 2.30", "H 2.55"], "heights_over_the_clean_slab's_highest_atom_but_H_ang": [3.56, 3.78, 3.52, 3.28, 1.39, 3.34], "largest_move_of_a_slab_atom_but_H_ang": 0.05, "bader_charge_e": 0.22, "atoms'_Hirshfeld_moments_muB": [0.0, 0.0, 0.0, 0.0, 0.0, 0.0], "moment_of_the_cell_muB": 0.0, "work_function_eV": 4.61, "binding_within_the_cluster_lifted_off_and_frozen_eV": 1.96, "binding_of_that_frozen_cluster_to_the_slab_eV": 1.84, "distance_to_its_periodic_image_ang": 5.5, "atoms_from_its_middle_ang": ["Zn 1.61 -0.96 0.41", "Zn -0.20 0.84 0.64", "Zn -1.00 -1.58 0.37", "Zn 2.25 1.52 0.13", "Zn 0.04 -0.20 -1.75", "Zn -2.70 0.37 0.19"], "nearest_slab_atoms_ang": ["N -1.66 -0.21 -3.10", "N 0.91 1.27 -3.11", "N 0.90 -1.69 -3.10", "H 1.19 -2.13 -2.22", "H 1.18 1.73 -2.23", "H -2.21 -0.21 -2.23", "H 3.46 2.77 -2.13", "H -4.25 1.25 -2.13", "Ti -0.82 1.30 -4.22", "H -1.68 -3.15 -2.12", "Ti -0.82 -1.72 -4.22", "Ti 1.80 -0.21 -4.22", "H 3.47 -0.21 -2.11"]}}, "lone_adatom": {"binding_against_the_free_atom_eV": {"r²SCAN+rVV10": 0.21, "RPBE": 0.0, "PBEsol": 0.13}, "in_r²SCAN+rVV10": {"each_atom's_nearest_in_the_slab_ang": ["H 2.61, H 2.62, H 2.62"], "heights_over_the_clean_slab's_highest_atom_but_H_ang": [2.94], "largest_move_of_a_slab_atom_but_H_ang": 0.01, "bader_charge_e": 0.02, "atoms'_Hirshfeld_moments_muB": [0.0], "moment_of_the_cell_muB": 0.0, "work_function_eV": 2.84}}, "free_atom's_unpaired_electrons": {"r²SCAN+rVV10": 0.0, "RPBE": 0.0, "PBEsol": 0.0}, "bulk_metal_cohesive_energy_eV": {"r²SCAN+rVV10": 1.69, "RPBE": 0.74, "PBEsol": 1.58}, "clean_slab_in_r²SCAN+rVV10": {"work_function_eV": 2.51}, "other_runs": "Those of the lone adatom, the clean slab and the other references are in this pair's record of two atoms, and each smaller cluster's in its own.", "notes_on_the_results": {"doubts": ["The lowest clusters of 2 and 3 lie at another depth than this size's, by over 1.5 Å. So a binding that counts from such a one includes a change of place, and can be large and of either sign.", "The lone adatom is only metastable. A separate search found one that stretches or opens a bond of the surface, and is more strongly bound by 0.87 eV in r²SCAN+rVV10 (81% of its binding)."]}, "run_times": ["relaxations with a learned potential, and not DFT, 5 runs (126 atoms): 1 to 25 s each on one shared H100.", "search for a cluster's structures on the learned potential PET-MAD-S v1.6.0 (126 atoms): 546 s on 8 vCPUs (AMD EPYC).", "search for a cluster's structures on the learned potential PET-OMat-S v1.0.0 (126 atoms): 502 s on 8 vCPUs (AMD EPYC).", "r²SCAN+rVV10 points of a first look at a cluster, in the DFT code, 10 runs (126 atoms): 10 to 21 s each on one H100.", "r²SCAN+rVV10 points of a first look at a cluster (first steps chosen on PET-OMat-S v1.0.0, corrected to them), in the DFT code, 7 runs (126 atoms): 17 to 28 s each on one H100.", "r²SCAN+rVV10 points of a first look at a cluster (first steps chosen on PET-MAD-S v1.6.0, corrected to them), in the DFT code, 7 runs (126 atoms): 18 to 26 s each on one H100.", "r²SCAN+rVV10 points that relax a cluster, in the DFT code, 5 runs (126 atoms): 11 to 35 s each on one H100.", "r²SCAN+rVV10 points that relax a cluster (first steps chosen on PET-OMat-S v1.0.0, corrected to them), in the DFT code, 4 runs (126 atoms): 17 to 47 s each on one H100.", "r²SCAN+rVV10 points that relax a cluster, with the search for lower states, in the DFT code, 2 runs (126 atoms): 53 to 72 s each on one H100.", "r²SCAN+rVV10 points that relax a cluster, with the search for lower states (first steps chosen on PET-OMat-S v1.0.0, corrected to them), in the DFT code, 2 runs (126 atoms): 57 to 71 s each on one H100.", "RPBE points that relax a cluster, with the search for lower states (first steps chosen on PET-OMat-S v1.0.0, corrected to them), in the DFT code, 2 runs (126 atoms): 48 to 82 s each on one H100.", "PBEsol points that relax a cluster, with the search for lower states (first steps chosen on PET-OMat-S v1.0.0, corrected to them), in the DFT code, 2 runs (126 atoms): 33 s each on one H100.", "r²SCAN+rVV10 single points of a cluster lifted off its slab, with the search for lower states, in the DFT code, 2 runs (6 atoms): 10 s each on one H100."]}